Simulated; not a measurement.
{"film": "amorphous In–Ga–Zn oxide (In:Ga:Zn = 2:1:3)", "defect": "an oxygen vacancy", "series": "Oxygen vacancies in amorphous In–Ga–Zn oxide (In:Ga:Zn = 2:1:3), from site to site", "method": "Plane-wave PAW DFT in our DFT code, at the one k-point (¼, ¼, ¼) and at the film's own fixed lattice. r²SCAN found the structures, with the middle of a smooth cutoff at 330 eV in the searches and then at 540 eV. HSE06, DD-PBE0 and HISS are single points at those structures, at 510 eV. DD-PBE0 has 1/ε∞ = 0.26 of exact exchange, by the film's calculated ε∞, and HISS is a double range-separated hybrid. An even number of electrons was relaxed without spin, and then tested for a lower magnetic state in r²SCAN, but in the hybrids only at saddles with a narrow gap. \"HSE06, relaxed\" is no single point, but has each structure converged again in HSE06. At each charge DFT relaxed starting structures about the site, and for a full shell that stayed there a learned potential proposed more. The lowest form at the site was taken, which needn't be the lowest in the cell. Where hops were searched, it then settled, step by step, into any lower minimum that it reaches with its electrons kept, either over less than 0.2 eV or, if that minimum is no hop away, by a way no higher than its lowest hop. Values are for the settled form unless they say otherwise. A vacancy lies at that O site of the perfect film which is left over when all O are matched to those by the least movement, so it can move while trapped electrons stay on some of the same metals. An ionised one often settles at another site, and its main level then includes that move. Annealing, which wasn't done, would let an ionised one find lower sites and the glass close up further about it, and so raise its levels. A hop moves an O or H by over 1.5 Å to another site, or changes what an H is bonded to. It keeps any trapped electrons at every minimum and saddle on its way, and in r²SCAN has a barrier back of at least 0.15 eV. Its barrier is r²SCAN's highest saddle over the start, with no zero-point energy or correction for images. Where it has several, those within 0.1 eV of that one were tested too, and some lower ones, as where its prefactor is large. Its rate adds the waiting time over any of them that lengthens the wait by a quarter or more in some method. An untested one may still be the slowest. A rate is along that one way, and counts no time in any minimum but the start. A hop's end may fall further. A single hop may be undone, so these aren't the activation energies of diffusion. Climbing-image nudged elastic bands (NEBs) ran towards the likeliest neighbouring minima. A saddle was sought at each hump, and any that converged was relaxed down both sides, until saddles, or NEBs with no hump, joined the two ends, or a few rounds had run. The lowest hops found are given, with each sort of end in turn. Rates are from harmonic transition-state theory with quantum modes and no thermal expansion, times Skodje and Truhlar's tunnelling factor for a parabolic barrier. A prefactor is one saddle's rate divided by exp(−barrier/kT), so it includes the zero-point energy, which the barrier leaves out. Every method's rate has r²SCAN's prefactor, in which any other mode within 15 cm⁻¹ of zero counts as 15. The modes are the whole cell's, at the lower cutoff. Structures and charges are r²SCAN's. In, Ga and Zn count as bonded to O within 2.65, 2.35 and 2.5 Å, and to H within 2.45, 2.2 and 2.25. A bond to O is broken or made if it passes that by 0.15 Å on both sides. Coordinates are in Å from the O, the vacant site, the H or the middle of two H.", "film's_making": "The film is modelled by 7 cubic, periodic and stoichiometric cells of 162 atoms, with no surface and no hydrogen of their own. A learned potential cooled each from a melt, at 10 K/ps from 1,900 to 700 K, at no pressure. 3 more of this film's cells were dropped for beginning to crystallise. r²SCAN relaxed the cells to zero pressure, though a cube keeps a shear stress of about 1 GPa, and aged them: it put a vacancy (neutral, and +2) or a proton at each O, or a hydride beside each metal atom, relaxed, undid that and relaxed again, and kept any form that was over 0.04 eV lower with no O–O or metal–metal bond. A wider search can still find lower ones. A sputtered or ALD film isn't made so, and its structure may differ.", "known_errors": "At 34 sites r²SCAN's search was repeated with twice the effort and another seed. Of their 50 lowest barriers, 37 stayed within 0.05 eV. The rest moved by a median of 24%, and three several-fold, mostly as the defect began in another form. At the full cutoff and with opposite finite differences, 12 hops' r²SCAN prefactors moved by 0.08 of a decade (root mean square; 20%), but the harmonic approximation itself wasn't tested. Converged again in cells eight times as large, in r²SCAN at the lower cutoff, 61 barriers moved by 0.10 eV (root mean square; 12% of their mean), and most where the defect rearranges the film widely. Nine more had saddles whose filled level lay over r²SCAN's conduction edge or within 0.3 eV of it, and at least four of those ionised. Even with their electrons kept at the defect, the nine fell by 25% on average (17% in HSE06 at those structures), and two by over 75%. At the same structures, 31 r²SCAN barriers differed in VASP by 0.05 eV (root mean square; 6%). Against the RPA at the same structures, 36 barriers of defects with H were on average 12% lower in r²SCAN, and 7 to 8% in HSE06 and DD-PBE0, while HISS's scattered by 12%. For 24 of bare vacancies, the root mean square difference was 5% in HSE06 and DD-PBE0, 10% in r²SCAN and 14% in HISS. ", "lab_check": "We found no measured barrier or rate that is known to be this defect's, so these values are unchecked. Models of films' anneals and transistors' drift that were built on like calculations have missed their tests against measurements.", "cell": {"atoms": "In24 Ga12 Zn36 O90", "side_Å": 12.63, "film's_density_g/cm³": 6.06}, "site": "cell 4, site 109 (GaZn3), an O that was chosen at random, apart from its cell's others", "charges": [{"charge": "+2", "start": {"vacant_O_site_in_the_perfect_film": {"its_metals_(and_how_many_O_each_has)": "Ga at 1.87 Å (4 O), Zn at 1.97 Å (4 O), Zn at 2.02 Å (4 O), Zn at 2.20 Å (5 O)", "Bader_charge_e": -1.3, "electron's_potential_energy_over_the_mean_at_O_eV": 0.02}}, "search": "13 relaxations at neighbouring places, 38 NEBs and 40 saddles", "hops": [{"hop": "the vacancy moves", "saddles_on_the_way": 4, "film's_change": {"furthest_move": "O by 2.53 Å", "move_over_0.5_Å": "3 O, 1 Ga, 3 Zn and 1 In", "bonds_broken": "3 In–O, 2 Ga–O and 5 Zn–O", "bonds_made": "2 In–O, 1 Ga–O and 6 Zn–O"}, "saddle": {"its_unstable_mode_moves_most": "O", "moving_O's_metals": "Ga at 1.92 Å (4 O), Zn at 2.01 Å (4 O), Zn at 2.04 Å (4 O)", "atoms_within_3.5_Å_of_the_moving_O_xyz": "O 0.00 0.00 0.00; Ga -0.26 1.83 0.50; Zn 0.89 -0.74 -1.65; Zn -1.79 -0.63 0.74; O -2.07 1.45 0.66; Zn 2.36 -0.17 1.15; O 0.55 2.54 -0.97; O 2.62 -0.85 -0.63; In -1.95 0.93 -1.82; O -1.55 -2.56 0.92; O -3.03 -0.72 -0.94; O 0.01 -2.39 -2.22; O 0.49 2.69 1.92; O 2.88 1.63 0.85; O 1.85 0.65 -2.85", "imaginary_wavenumber_cm⁻¹": 141}, "end": {"metals_about_the_emptied_site": "In2Zn2"}, "end_over_the_start_eV": {"r²SCAN": -0.72, "HSE06": -0.68, "DD-PBE0": -0.68, "HISS": -0.63, "HSE06, relaxed": -0.69}, "barrier_eV": {"r²SCAN": 0.6, "HSE06": 0.71, "DD-PBE0": 0.73, "HISS": 0.89, "HSE06, relaxed": 0.71}, "barrier's_range_across_methods": {"eV": 0.3, "percent_of_their_mean": 41}, "zero-point_change_eV": -0.04, "rates": {"100 °C": {"prefactor_THz": 26.0, "log10_of_the_rate_per_second": {"r²SCAN": 5.3, "HSE06": 3.8, "DD-PBE0": 3.6, "HISS": 1.3, "HSE06, relaxed": 3.9}, "range_in_decades": 4.0}, "250 °C": {"prefactor_THz": 23.0, "log10_of_the_rate_per_second": {"r²SCAN": 7.6, "HSE06": 6.5, "DD-PBE0": 6.3, "HISS": 4.7, "HSE06, relaxed": 6.6}, "range_in_decades": 2.9}, "400 °C": {"prefactor_THz": 22.0, "log10_of_the_rate_per_second": {"r²SCAN": 8.9, "HSE06": 8.0, "DD-PBE0": 7.9, "HISS": 6.6, "HSE06, relaxed": 8.1}, "range_in_decades": 2.2}}}, {"hop": "the vacancy moves", "saddles_on_the_way": 3, "film's_change": {"furthest_move": "O by 2.73 Å", "move_over_0.5_Å": "4 O, 1 Ga and 5 Zn", "bonds_broken": "2 In–O, 1 Ga–O and 2 Zn–O", "bonds_made": "1 In–O, 1 Ga–O and 6 Zn–O"}, "saddle": {"its_unstable_mode_moves_most": "O", "moving_O's_metals": "Ga at 1.76 Å (4 O), Zn at 1.87 Å (4 O)", "atoms_within_3.5_Å_of_the_moving_O_xyz": "O 0.00 0.00 0.00; Ga 1.25 1.20 -0.32; Zn -0.48 -1.57 -0.89; O 1.34 1.73 -2.10; In -0.36 0.52 -2.98; O -0.61 -1.16 2.79; O 0.23 -1.39 -2.76; O 1.47 2.62 0.82; Zn 1.28 -1.14 2.69; O 3.18 0.90 -0.24; O -0.79 1.87 2.64; O -0.33 -3.40 -0.29; O -2.34 -1.98 -1.64; Ga 1.02 2.17 2.54", "imaginary_wavenumber_cm⁻¹": 116}, "end": {"metals_about_the_emptied_site": "In2GaZn"}, "end_over_the_start_eV": {"r²SCAN": 0.02, "HSE06": 0.04, "DD-PBE0": 0.04, "HISS": 0.09, "HSE06, relaxed": 0.02}, "barrier_eV": {"r²SCAN": 0.7, "HSE06": 0.79, "DD-PBE0": 0.79, "HISS": 0.87, "HSE06, relaxed": 0.78}, "barrier's_range_across_methods": {"eV": 0.17, "percent_of_their_mean": 21}, "zero-point_change_eV": -0.01, "rates": {"100 °C": {"prefactor_THz": 2.0, "log10_of_the_rate_per_second": {"r²SCAN": 2.8, "HSE06": 1.7, "DD-PBE0": 1.6, "HISS": 0.5, "HSE06, relaxed": 1.8}, "range_in_decades": 2.3}, "250 °C": {"prefactor_THz": 1.9, "log10_of_the_rate_per_second": {"r²SCAN": 5.5, "HSE06": 4.7, "DD-PBE0": 4.7, "HISS": 3.9, "HSE06, relaxed": 4.8}, "range_in_decades": 1.6}, "400 °C": {"prefactor_THz": 1.9, "log10_of_the_rate_per_second": {"r²SCAN": 7.0, "HSE06": 6.4, "DD-PBE0": 6.4, "HISS": 5.8, "HSE06, relaxed": 6.4}, "range_in_decades": 1.3}}}, {"hop": "the vacancy moves", "saddles_on_the_way": 4, "at_the_highest": "a rearrangement on the way", "film's_change": {"furthest_move": "O by 2.20 Å", "move_over_0.5_Å": "10 O, 1 Ga and 2 Zn", "bonds_broken": "2 In–O, 3 Ga–O and 3 Zn–O", "bonds_made": "3 In–O, 2 Ga–O and 4 Zn–O"}, "saddle": {"its_unstable_mode_moves_most": "O", "moving_O's_metals": "In at 2.01 Å (4 O), In at 2.13 Å (6 O), Ga at 2.26 Å (5 O), Zn at 2.34 Å (4 O)", "atoms_within_3.5_Å_of_the_moving_O_xyz": "O 0.00 0.00 0.00; In 0.62 -1.87 0.42; In 0.94 1.74 -0.80; Ga -0.66 0.99 1.92; Zn -0.88 -0.70 -2.05; O -0.01 2.47 1.00; O -0.38 1.12 -2.39; O -1.35 -0.74 2.18; O 2.91 0.74 -0.85; O 1.37 -1.87 2.30; O 2.17 -2.49 -0.96; O -3.41 0.56 0.19", "imaginary_wavenumber_cm⁻¹": 117}, "end": {"metals_about_the_emptied_site": "In2Ga2"}, "end_over_the_start_eV": {"r²SCAN": 0.62, "HSE06": 0.71, "DD-PBE0": 0.71, "HISS": 0.81, "HSE06, relaxed": 0.67}, "barrier_eV": {"r²SCAN": 0.94, "HSE06": 1.05, "DD-PBE0": 1.08, "HISS": 1.38, "HSE06, relaxed": 1.05}, "barrier's_range_across_methods": {"eV": 0.45, "percent_of_their_mean": 41}, "zero-point_change_eV": -0.08, "rates": {"100 °C": {"prefactor_THz": 94.0, "log10_of_the_rate_per_second": {"r²SCAN": 1.3, "HSE06": -0.3, "DD-PBE0": -0.6, "HISS": -4.7, "HSE06, relaxed": -0.2}, "range_in_decades": 6.0}, "250 °C": {"prefactor_THz": 64.0, "log10_of_the_rate_per_second": {"r²SCAN": 4.8, "HSE06": 3.7, "DD-PBE0": 3.4, "HISS": 0.5, "HSE06, relaxed": 3.7}, "range_in_decades": 4.3}, "400 °C": {"prefactor_THz": 55.0, "log10_of_the_rate_per_second": {"r²SCAN": 6.7, "HSE06": 5.9, "DD-PBE0": 5.7, "HISS": 3.4, "HSE06, relaxed": 5.9}, "range_in_decades": 3.3}}}]}, {"charge": "0", "start": {"vacant_O_site_in_the_perfect_film": {"its_metals_(and_how_many_O_each_has)": "Ga at 1.87 Å (4 O), Zn at 1.97 Å (4 O), Zn at 2.02 Å (4 O), Zn at 2.20 Å (5 O)", "Bader_charge_e": -1.3, "electron's_potential_energy_over_the_mean_at_O_eV": 0.02}, "trapped_electrons": {"of_the_highest_filled_level": "Ga with 3 O has 15% (and gains 0.60 e), Zn with 3 O has 15% (and gains 0.42 e), Zn with 3 O has 9% (and gains 0.22 e)", "closest_of_those_metals": "Ga–Zn at 2.53 Å, against 3.09 in the perfect film"}}, "search": "14 relaxations at neighbouring places, 14 NEBs and 20 saddles", "ionising": "It can give electrons to the conduction band. In r²SCAN the lowest such way found has its top 0.42 eV over the start. That is only an upper bound, and has no rate, since the band lies well over its true edge at this k-point.", "hops": "None with a converged saddle and its electrons trapped all the way was found within about 3.5 eV, which doesn't show that there is none."}], "note_on_the_runs": "A run of rough relaxations has up to four, with the time of all and the steps of the longest.", "run_times": ["rough r²SCAN relaxations of a search, in our DFT code, 8 runs (161 atoms): 147 to 628 s each on 4 vCPUs (AMD EPYC).", "rough r²SCAN bands, with their saddles and descents, in our DFT code, 27 runs (161 atoms): 147 to 1,558 s each on 8 vCPUs (AMD EPYC, Intel Xeon).", "rough r²SCAN bands, with their saddles and descents, in our DFT code, 25 runs (161 atoms): 263 to 3,103 s each on 4 vCPUs (AMD EPYC, Intel Xeon).", "r²SCAN saddle search and single point, in our DFT code, 4 runs (161 atoms): 183 to 275 s each on 8 vCPUs (AMD EPYC).", "single points in HSE06, DD-PBE0, HISS, with the search for lower states, in our DFT code, 6 runs (161 atoms): 41 to 72 s each on one H100.", "HSE06 saddle search and single point, in our DFT code, 3 runs (161 atoms): 27 to 29 s each on one H100.", "r²SCAN relaxation and single point, in our DFT code, 3 runs (161 atoms): 148 to 276 s each on 8 vCPUs (AMD EPYC, Intel Xeon).", "HSE06 relaxation and single point, in our DFT code, 3 runs (161 atoms): 25 to 39 s each on one H100.", "the whole cell's rough r²SCAN force constants, by finite differences, in our DFT code, 5 runs (161 atoms): 177 to 190 s each on one H100.", "single points in r²SCAN, HSE06, DD-PBE0, HISS, with the search for lower states, in our DFT code, 2 runs (161 atoms): 53 to 73 s each on one H100."]}